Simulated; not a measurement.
{"material": "amorphous Al₆₁Si₃₂Ti₇ oxide", "family": "silicate, aluminate and oxynitride glasses", "design": {"Al": 61, "Mg": 0, "Sr": 0, "La": 0, "Y": 0, "Sc": 0, "Ta": 0, "Ti": 7, "nitrogen": 0}, "nominal_atomic_percent": {"Al": 22.64, "Si": 11.87, "Ti": 2.6, "O": 62.89}, "method": "One small cell of this glass, which a learned potential quenched from the melt. r²SCAN in the DFT code relaxed the atoms without spin, in a cell whose volume the potential had set, and HSE06 was run on the result. A gap lies between a cell's highest filled and lowest empty levels at Γ, so tail and defect states count. The formation energy is from the elements' crystals and O₂ and N₂ molecules, with no correction. The quench is many orders of magnitude faster than any real melt's, and the glass has no hydrogen or pores, so a deposited film may be denser or lighter. This composition may crystallise or unmix when it is really melted.", "check_against_measurements": "None of these values has been checked against measurements.", "atoms_in_the_cell": {"Al": 18, "O": 51, "Si": 10, "Ti": 2}, "shows_crystalline_order": false, "formation_energy_ev_per_atom": -3.041, "r2scan_gap_ev": 3.45, "hse06_gap_ev": 4.852, "relaxation": {"converged": true, "steps": 6, "energy_change_ev": -0.081, "largest_force_left_ev_per_angstrom": 0.036}, "structure_from_the_learned_potential": {"cubic_cell_side_angstrom": 10.124, "positions_angstrom": {"Al": [[1.746, 0.831, 0.421], [1.575, 1.507, 5.791], [7.485, 0.79, 9.328], [2.572, 6.686, 2.259], [1.222, 0.21, 3.509], [3.948, 9.639, 6.863], [9.919, 5.39, 2.428], [9.008, 0.303, 1.673], [1.137, 3.155, 8.034], [0.295, 8.308, 0.113], [1.807, 3.804, 0.632], [0.649, 5.275, 4.924], [7.71, 4.33, 4.37], [6.903, 6.37, 8.258], [8.926, 3.264, 0.274], [1.652, 8.41, 5.705], [6.788, 2.313, 6.602], [9.57, 7.373, 7.125]], "O": [[4.216, 6.775, 2.866], [2.546, 2.975, 1.982], [2.512, 2.861, 6.672], [1.678, 4.624, 8.954], [8.307, 0.238, 3.211], [2.6, 5.403, 0.961], [9.085, 6.434, 1.33], [7.698, 1.157, 5.72], [1.26, 6.018, 3.233], [1.482, 2.35, 9.71], [1.564, 8.735, 3.989], [0.061, 4.032, 1.263], [0.688, 6.795, 5.917], [0.254, 4.258, 6.568], [7.935, 7.967, 6.54], [3.784, 5.184, 6.433], [9.163, 5.252, 4.052], [3.356, 0.34, 0.778], [7.749, 3.866, 6.241], [0.82, 9.855, 9.406], [8.17, 2.775, 3.752], [3.313, 7.877, 6.417], [5.947, 4.936, 8.512], [0.068, 1.05, 4.703], [8.616, 10.079, 8.351], [5.165, 2.811, 6.411], [3.801, 3.58, 4.369], [6.063, 7.734, 4.55], [6.708, 7.356, 2.104], [6.37, 5.269, 3.794], [7.25, 7.281, 9.649], [9.313, 3.498, 8.644], [6.932, 2.184, 8.366], [8.836, 8.823, 0.893], [3.985, 0.188, 8.426], [1.26, 3.702, 4.319], [0.324, 8.984, 6.923], [1.723, 7.691, 0.933], [5.679, 7.017, 7.059], [8.602, 1.506, 0.464], [6.051, 0.217, 10.111], [0.67, 0.463, 1.84], [0.375, 7.2, 8.85], [8.527, 5.868, 7.651], [2.381, 1.448, 4.065], [4.582, 2.408, 9.87], [7.308, 3.847, 0.543], [2.449, 0.0, 6.13], [5.607, 9.532, 6.362], [3.573, 6.69, 8.644], [0.551, 1.503, 7.346]], "Si": [[7.85, 7.408, 0.993], [4.522, 0.731, 9.845], [0.027, 0.083, 7.961], [3.85, 3.601, 5.998], [8.556, 1.329, 4.38], [8.95, 4.345, 7.286], [2.498, 3.022, 3.566], [5.781, 6.709, 3.309], [6.444, 8.214, 6.023], [4.055, 6.597, 7.12]], "Ti": [[2.031, 6.324, 9.521], [6.019, 3.471, 9.489]]}}, "structure_relaxed_by_dft": {"cubic_cell_side_angstrom": 10.124, "positions_angstrom": {"Al": [[1.757, 0.824, 0.416], [1.585, 1.521, 5.774], [7.478, 0.779, 9.335], [2.572, 6.692, 2.26], [1.252, 0.208, 3.507], [3.946, 9.657, 6.862], [9.918, 5.402, 2.425], [9.012, 0.302, 1.687], [1.14, 3.146, 8.031], [0.292, 8.302, 0.125], [1.805, 3.81, 0.638], [0.657, 5.257, 4.916], [7.711, 4.322, 4.347], [6.889, 6.355, 8.277], [8.908, 3.262, 0.284], [1.659, 8.423, 5.694], [6.793, 2.296, 6.606], [9.581, 7.371, 7.122]], "O": [[4.21, 6.757, 2.893], [2.548, 2.992, 1.986], [2.527, 2.859, 6.673], [1.654, 4.625, 8.948], [8.326, 0.218, 3.233], [2.595, 5.416, 0.939], [9.083, 6.444, 1.326], [7.73, 1.143, 5.743], [1.274, 5.987, 3.223], [1.479, 2.352, 9.72], [1.563, 8.726, 3.976], [0.055, 4.034, 1.259], [0.71, 6.79, 5.913], [0.253, 4.268, 6.578], [7.945, 7.983, 6.542], [3.787, 5.19, 6.429], [9.166, 5.25, 4.048], [3.363, 0.345, 0.782], [7.754, 3.846, 6.236], [0.823, 9.847, 9.403], [8.176, 2.761, 3.757], [3.333, 7.884, 6.397], [5.908, 4.937, 8.514], [0.092, 1.056, 4.698], [8.609, 10.086, 8.341], [5.17, 2.81, 6.419], [3.813, 3.591, 4.37], [6.057, 7.74, 4.565], [6.698, 7.36, 2.117], [6.367, 5.268, 3.792], [7.243, 7.28, 9.659], [9.304, 3.496, 8.645], [6.933, 2.184, 8.373], [8.827, 8.83, 0.886], [3.957, 0.225, 8.416], [1.27, 3.68, 4.338], [0.319, 8.99, 6.908], [1.715, 7.667, 0.922], [5.68, 7.033, 7.083], [8.598, 1.495, 0.468], [6.031, 0.232, 10.095], [0.681, 0.453, 1.839], [0.36, 7.214, 8.847], [8.514, 5.863, 7.643], [2.421, 1.441, 4.055], [4.563, 2.426, 9.84], [7.284, 3.831, 0.546], [2.443, 10.12, 6.115], [5.622, 9.55, 6.393], [3.547, 6.71, 8.643], [0.555, 1.499, 7.342]], "Si": [[7.839, 7.412, 1.007], [4.506, 0.753, 9.837], [0.022, 0.077, 7.959], [3.864, 3.608, 5.994], [8.572, 1.321, 4.389], [8.939, 4.335, 7.286], [2.518, 3.014, 3.566], [5.774, 6.713, 3.324], [6.45, 8.228, 6.033], [4.057, 6.609, 7.118]], "Ti": [[2.015, 6.309, 9.505], [6.013, 3.46, 9.479]]}}, "run_times": ["a learned potential's quench at 7 K/ps in LAMMPS, 4 melts to a run, 4 runs (396 to 399 atoms): 5,288 to 5,336 s each on 4 vCPUs (AMD EPYC).", "a learned potential's quench of 6 small cells in LAMMPS (81 atoms): 313 s on 4 vCPUs (AMD EPYC).", "r²SCAN relaxation, 6 runs (78 to 81 atoms): 13 to 60 s each on 16 vCPUs (AMD EPYC, Intel Xeon).", "r²SCAN single point, 6 runs (78 to 81 atoms): 9 to 15 s each on 16 vCPUs (AMD EPYC, Intel Xeon).", "HSE06 single point, 6 runs (78 to 81 atoms): 17 to 36 s each on 16 vCPUs (AMD EPYC)."]}